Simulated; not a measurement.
{"material": "amorphous Sb₂₄Si₁₂S₆₄", "family": "chalcogenide glasses", "design": {"Ge": 0, "As": 0, "Sb": 24, "Si": 12, "Ga": 0, "chalcogens": {"S": 100}}, "nominal_atomic_percent": {"Sb": 24, "Si": 12, "S": 64.0}, "method": "One small cell of this glass. Two learned potentials were used, both NEPs fitted to r²SCAN-D3. The second is the first, fitted further with 1,739 structures of Sb with S, Se or Te. The second quenched this cell from the melt, at the density of its own larger glasses. The first's quench, which is also among the runs, only gave the glass's own record its density. r²SCAN-D3 in the DFT code relaxed the atoms without spin, with the volume held, and HSE06 was run on the result. A gap lies between a cell's highest filled and lowest empty levels at Γ. The gap without tail states leaves about four orbitals per hundred atoms out of each band. The formation energy is from the elements' crystals, with no correction. The quench is many orders of magnitude faster than any real melt's, and the glass has no hydrogen or pores, so a deposited film may be denser or lighter. This composition may crystallise or unmix when it is really melted. The potentials' structures are approximate, which can leave the gaps a little too narrow, and the second's haven't been compared with measurements. No glass with Sb and without Ge was compared with measurements.", "check_against_measurements": "None of these values has been checked against measurements.", "atoms_in_the_cell": {"S": 53, "Sb": 20, "Si": 10}, "shows_crystalline_order": false, "formation_energy_ev_per_atom": -0.366, "r2scan_gap_ev": null, "r2scan_gap_without_tail_states_ev": 2.352, "hse06_gap_ev": null, "hse06_gap_without_tail_states_ev": 2.908, "relaxation": {"converged": true, "largest_force_left_ev_per_angstrom": 0.018}, "structure_from_the_learned_potential": {"cubic_cell_side_angstrom": 13.379, "positions_angstrom": {"S": [[10.507, 13.159, 1.65], [3.38, 5.794, 7.767], [2.938, 12.127, 0.227], [4.075, 2.489, 8.645], [5.786, 0.835, 1.553], [7.794, 9.731, 6.672], [2.955, 8.882, 2.79], [0.659, 8.266, 5.91], [1.487, 6.806, 13.252], [12.283, 10.893, 3.882], [9.667, 9.364, 1.603], [9.969, 0.978, 8.039], [13.11, 4.868, 4.732], [10.018, 3.525, 5.562], [4.958, 0.59, 5.1], [12.096, 0.977, 4.88], [13.241, 9.169, 11.822], [9.387, 1.705, 11.993], [7.07, 2.549, 6.892], [0.099, 4.179, 1.675], [9.312, 3.044, 2.194], [3.163, 5.11, 10.911], [7.458, 11.658, 3.521], [3.119, 1.577, 11.915], [6.744, 10.08, 10.245], [6.373, 9.224, 0.997], [4.783, 6.243, 4.175], [9.402, 4.171, 8.928], [8.141, 6.392, 2.454], [0.374, 3.791, 11.692], [6.022, 13.036, 11.852], [3.407, 3.06, 3.183], [5.847, 4.246, 0.874], [8.183, 7.065, 12.574], [11.016, 6.562, 7.201], [1.846, 13.296, 3.74], [0.338, 12.365, 6.927], [2.996, 5.834, 0.876], [12.866, 7.722, 2.529], [7.618, 6.115, 6.289], [8.372, 7.334, 9.293], [12.016, 3.771, 10.597], [3.048, 8.497, 10.07], [11.407, 6.023, 13.249], [3.545, 11.843, 10.176], [6.282, 4.76, 9.639], [4.046, 9.366, 6.101], [10.444, 11.559, 11.835], [6.357, 12.646, 8.274], [1.87, 2.069, 6.153], [11.293, 9.711, 8.856], [0.371, 6.684, 9.324], [13.224, 0.213, 12.455]], "Sb": [[12.015, 4.341, 6.77], [10.862, 9.195, 11.158], [12.055, 11.749, 0.318], [0.657, 9.126, 9.498], [7.981, 11.114, 1.173], [10.854, 1.982, 0.603], [1.79, 0.913, 0.456], [6.446, 2.328, 9.249], [11.5, 12.191, 5.841], [5.137, 12.449, 3.127], [11.216, 1.371, 10.397], [11.936, 8.564, 4.642], [5.198, 8.643, 4.05], [5.888, 2.866, 2.932], [1.994, 10.07, 4.943], [8.298, 11.135, 8.615], [8.205, 4.778, 0.548], [11.611, 5.605, 2.475], [6.574, 7.84, 7.704], [2.477, 6.42, 3.281]], "Si": [[5.644, 11.871, 10.111], [4.238, 4.512, 9.201], [8.12, 7.988, 1.069], [13.352, 5.254, 13.227], [3.11, 1.463, 4.526], [2.46, 6.559, 9.535], [0.67, 0.476, 5.452], [3.892, 12.997, 11.927], [9.078, 5.972, 7.831], [9.119, 2.785, 7.306]]}}, "structure_relaxed_by_dft": {"cubic_cell_side_angstrom": 13.379, "positions_angstrom": {"S": [[10.26, 12.795, 1.848], [3.408, 5.555, 7.73], [3.031, 11.996, 0.153], [4.103, 2.122, 8.388], [5.783, 0.807, 1.375], [7.855, 9.395, 6.508], [3.205, 9.15, 2.707], [1.314, 8.519, 5.875], [0.981, 6.546, 13.183], [12.592, 10.886, 3.953], [9.473, 9.529, 1.923], [10.291, 1.132, 8.214], [13.171, 5.658, 5.293], [10.176, 3.75, 5.782], [4.85, 0.893, 4.971], [12.029, 1.065, 4.536], [13.237, 9.532, 11.492], [9.768, 1.702, 12.044], [7.341, 2.404, 6.788], [0.154, 4.091, 2.186], [9.254, 2.99, 2.159], [2.639, 4.546, 10.698], [7.354, 11.836, 3.68], [2.514, 1.014, 11.265], [7.327, 10.457, 10.022], [6.272, 9.178, 1.023], [4.795, 6.304, 3.782], [9.322, 4.201, 9.141], [8.298, 6.558, 2.833], [13.31, 3.088, 12.461], [5.817, 13.153, 11.552], [3.562, 3.261, 2.733], [6.255, 4.19, 0.597], [8.172, 6.916, 12.882], [10.642, 6.879, 7.48], [1.8, 0.224, 3.436], [0.517, 12.828, 6.776], [2.817, 6.074, 0.628], [12.655, 7.783, 2.703], [7.24, 5.987, 6.718], [8.112, 7.39, 9.631], [12.67, 3.304, 10.505], [3.028, 8.054, 10.216], [11.13, 5.758, 0.205], [3.706, 11.217, 10.11], [6.016, 4.368, 9.926], [4.524, 9.892, 5.852], [10.157, 11.297, 12.1], [5.995, 12.675, 7.926], [1.783, 2.549, 5.687], [10.964, 10.515, 8.65], [0.254, 6.689, 9.082], [12.937, 13.201, 12.94]], "Sb": [[11.913, 4.808, 7.209], [10.874, 9.316, 10.724], [11.72, 11.209, 0.59], [0.962, 9.086, 9.348], [7.949, 11.39, 1.303], [11.099, 1.596, 0.707], [1.812, 0.783, 0.209], [6.448, 2.026, 9.097], [11.692, 12.313, 5.757], [5.101, 12.609, 3.142], [11.502, 1.061, 10.396], [12.367, 8.607, 5.005], [5.487, 8.68, 3.845], [6.072, 2.86, 2.694], [2.385, 10.406, 4.819], [8.392, 11.315, 7.929], [8.508, 4.962, 1.006], [11.755, 5.534, 3.226], [6.416, 7.978, 7.956], [2.489, 6.669, 3.034]], "Si": [[5.737, 11.868, 9.819], [4.084, 4.1, 9.173], [8.037, 8.065, 1.288], [13.039, 4.899, 0.288], [3.089, 1.796, 4.171], [2.299, 6.218, 9.442], [0.647, 0.833, 5.162], [3.727, 12.691, 11.642], [8.802, 6.056, 8.157], [9.259, 2.872, 7.464]]}}, "notes_on_the_results": {"why_null": "Values of r2scan_gap_ev and hse06_gap_ev that aren't known to be sound are left out."}, "run_times": ["the first learned potential's quench at 0.5 K/ps in LAMMPS, 4 melts to a run, 4 runs (400 atoms): 7,330 to 7,431 s each on 4 vCPUs (AMD EPYC).", "the second learned potential's quench at 0.5 K/ps in LAMMPS, 16 melts to a run: 5,338 s on 16 vCPUs (AMD EPYC).", "the second learned potential's quench of small cells in LAMMPS, 6 cells to a run: 124 s on 8 vCPUs (AMD EPYC).", "r²SCAN-D3 relaxation of the atoms in the DFT code, 6 cells to a run: 427 s on 16 vCPUs (Intel Xeon).", "HSE06 single point, 6 cells to a run: 97 s on 16 vCPUs (AMD EPYC).", "r²SCAN-D3 single point, 6 cells to a run: 47 s on 16 vCPUs (AMD EPYC)."]}